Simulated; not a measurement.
{"formula": "YAgMo2O8", "space_group": "C2/m", "property": "effective masses", "method": {"name": "r²SCAN without spin–orbit coupling or phonons, as the bare bands' conductivity masses, averaged over each edge's carriers at 300 K", "program": "The DFT code and BoltzTraP2 26.3.1", "known_error": "In our tests against HSE06 with spin–orbit coupling, r²SCAN's mean masses were 8% off for the electrons of 12 semiconductors and 13% off for the holes of nine, which were mostly too light."}, "notes": ["A carrier's mass is the harmonic mean over directions.", "The distance to the next band is the least at one k-point, among the states within 0.1 eV of the edge.", "Values are capped at 50 mₑ. A heavier mass is only rough, and the interpolation's noise can make it far too light.", "The remaining notes are on the crystal's structure and ground state.", "r²SCAN puts Cu's and Ag's filled d levels too high, so such a compound's gap is typically 0.8 to 1.5 eV too narrow, and can close."], "values": {"electron_mass_mₑ": 2.4, "electron_masses_by_direction_mₑ": {"at 17° from a": 1.8, "at 17° from the normal to the ab plane": 2.1, "along b": 5.6}, "electron_density_of_states_mass_mₑ": 2.8, "effective_density_of_conduction_states_at_300_K_per_cm3": 1.1e+20, "conduction_bottom_at": "Γ", "distance_to_the_next_conduction_band_eV": 0.12, "hole_mass_mₑ": 2.6, "hole_masses_by_direction_mₑ": {"at 14° from the normal to the bc plane": 1.0, "at 14° from c": 5.5, "along b": "over 50"}, "hole_density_of_states_mass_mₑ": 5.8, "effective_density_of_valence_states_at_300_K_per_cm3": 3.5e+20, "valence_top_at": "Γ", "distance_to_the_next_valence_band_eV": 0.08}, "structure": {"cell": {"a": 9.849, "b": 10.728, "c": 7.231, "beta": 127.52}, "sites": [["Ag", "4i", 0.1862, 0, 0.5108], ["Y", "4g", 0, 0.1906, 0], ["Mo", "4h", 0, 0.3301, 0.5], ["Mo", "4i", 0.2979, 0, 0.0311], ["O", "4i", 0.0623, 0, 0.8713], ["O", "4i", 0.4773, 0, 0.6644], ["O", "8j", 0.0477, 0.2323, 0.352], ["O", "8j", 0.1708, 0.3703, 0.0879], ["O", "8j", 0.2243, 0.375, 0.75]], "relaxed_in": "r²SCAN", "starting_structure": "a guess, made by putting other elements into another crystal's structure, and relaxing or resizing it with learned potentials"}, "ground_state": {"method": "r²SCAN", "program": "dft", "energy_above_hull_meV_per_atom": 0, "magnetic_order": "none"}, "notes_on_the_results": {"notes": ["Holes, whose edge lies at Γ: 1.02 mₑ at 14° from the normal to the bc plane, 5.53 at 14° from c and 170 along b, with a harmonic mean of 2.56. Their density-of-states mass, with all bands and valleys, is 5.81 mₑ. At the edge's own wavevector, the next band lies 0.43 eV lower. Among the states within 0.1 eV of the edge, that vertical distance falls to about 0.08 eV."]}, "run_times": {"this_property": ["r²SCAN single point with band energies, 5 runs (24 atoms, 36 k-points): from 9 s (bands at 54 k-points) to 31 s (bands at 320 k-points) on 16 vCPUs (AMD EPYC), summing to 1.9 min.", "BoltzTraP2, band interpolation and Boltzmann transport (24 atoms, 8 bands, 564 irreducible k-points): 8 s on 4 vCPUs (AMD EPYC).", "Together these used 31 vCPU-minutes."]}}